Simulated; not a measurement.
{"formula": "Sr5Ru4O15", "space_group": "P-3c1", "property": "altermagnetism and spin splitting", "method": {"name": "r²SCAN", "program": "dft", "known_error": "Its classing of a given order agreed with a second analysis for all 137 antiferromagnets in our tests, so it is as sure as the calculated order and structure."}, "notes": ["The remaining notes are on the crystal's structure and ground state.", "r²SCAN can choose the wrong magnetic order, or give one to a crystal that really has none."], "caution": "The crystal's structure or ground state is in some doubt; see the notes after the results.", "structure": {"cell": {"a": 5.563, "c": 22.445}, "sites": [["Sr", "2a", 0, 0, 0.25], ["Sr", "4d", "1/3", "2/3", 0.037], ["Sr", "4d", "1/3", "2/3", 0.3567], ["Ru", "4c", 0, 0, 0.0945], ["Ru", "4d", "1/3", "2/3", 0.1992], ["O", "6f", 0.4582, 0, 0.25], ["O", "12g", 0.1258, 0.3377, 0.6529], ["O", "12g", 0.1231, 0.3288, 0.4455]], "relaxed_in": "r²SCAN", "starting_structure": "a guess, made by putting other elements into another crystal's structure, and relaxing or resizing it with learned potentials"}, "values": {"is_altermagnet": false, "largest_spin_moment_within_a_sphere_μB": 1.36, "best_other_order_less_best_altermagnet_meV_per_magnetic_atom": -13}, "ground_state": {"method": "r²SCAN", "program": "dft", "energy_above_hull_meV_per_atom": 0, "magnetic_order": "antiferromagnetic"}, "notes_on_the_results": {"notes": ["In the calculated order, spins are opposed in all of the Ru2–Ru2 pairs at 3.94 Å and in all of the Ru1–Ru2 pairs at 3.98 Å. An element's sites are numbered as they come in the structure. The real crystal's pattern can be another.", "It isn't an altermagnet, since an inversion takes one spin's atoms to the other's, which makes the two spins' bands the same at every k-point. Of the orders that were searched, the best altermagnet lies 13 meV per Ru higher. That compares the best order of each sort on the structure and k-points of the search's rougher runs, and so leaves out what each gains by relaxing.", "The remaining notes are on the crystal's structure and ground state.", "Without a U, the gap in r²SCAN of a compound with moments on an open d shell can be several times too narrow.", "The ground state leaves out spin–orbit coupling, which is strong on Ru, and can change or remove the moments, and with them the order and any gap."]}}